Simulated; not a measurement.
{"reaction": "Hf(N(CH3)2)3Cp + Si(NH2)4 → Hf(NHSi(NH2)3)(N(CH3)2)2Cp + HN(CH3)2", "site": "Si(NH2)4 stands for an amino group. The surface is silicon nitride.", "what": "Exchange. It breaks Hf–N and H–N, and makes Hf–N and H–N.", "abbreviations": {"Cp": "cyclopentadienyl, C5H5"}, "about": "In area-selective deposition, unwanted growth often starts at a few sites or flaws of the surface that should stay bare. This is one first reaction at such a site, of a precursor, a fragment of one, an inhibitor, a co-reactant or a by-product. The second reactant is a small molecule that stands for one site of a surface, and its other groups only cap the bonds that would go on into the solid. It's free in the gas, so it lacks the solid's stiffness, crowding and neighbouring sites, and a cap that bends round and binds can set a value or a trend. Each molecule is taken as a monomer, though some dimerise, as many of Al's do. The entropies and rates are those of two free molecules, so they don't give a chance of sticking to a surface. The reaction was listed by rule, so the same pair may react faster in another way, and its molecules may never have been made. A complex may be held by a cap, and needn't be the lowest. Formulas show which atoms were joined at the start, and no multiple bonds.", "method": {"program": "PySCF 2.15.1, in Gaussian basis sets with density fitting. Elements beyond Kr have scalar-relativistic core potentials, and lighter ones no relativity.", "search": "The learned potential OrbMol-v2 searched each molecule's shapes, conformers and spins. It sought the path from random guesses with the bonds half made, and by drawing the free molecules together, and followed each saddle down on both sides. Isomers of one complex are taken to interconvert freely.", "structures": "The lowest few forms of each molecule and the lowest path's saddles were relaxed in ωB97X-D3(BJ), in def2-TZVP with def2-SVP on C and H. So were that path's intermediates, and the reactants' complex and the deepest one where the potential binds them by over 34 kJ/mol, in one whole spin. That functional also gave the harmonic vibrations (by finite differences), the dipoles, the Mayer bond orders and the Hirshfeld charges, whose free atoms are spherical, spin-restricted Hartree–Fock ones.", "energies": "Single points on those structures in def2-TZVPD, with no counterpoise correction. ωB97M-V is the main method, and each molecule has the spin that is lowest in it. Open shells are unrestricted, and so is a singlet saddle, pair's complex or molecule with a partly filled d shell, where ωB97X-D3(BJ) finds that lower. Those states were tested for stability only in that functional, from which the others start. The d⁰ molecules of Cr, Ru and Os were tested too, unless a doubt says otherwise, but are taken as open shells only where all four functionals prefer that by 8 kJ/mol or more, since exact exchange favours it. Other singlet molecules are restricted and untested. r²SCAN has no exact exchange, and usually puts barriers too low. Spin–orbit coupling is left out, but for the levels of free O, OH and halogen atoms, which are from separate first-order PBE0 runs in our DFT code.", "thermal_terms": "Ideal gases at 1 bar, of rigid rotors with unscaled harmonic vibrations, each in one conformer. The entropy of modes under about 100 cm⁻¹ is damped by Grimme's formula. All the methods share these terms.", "rates": "Transition-state theory from the free reactants over each saddle, with Eckart's tunnelling. That is in series with their meeting, as hard spheres 5 Å across, and with the products' parting, by detailed balance with such a meeting (or for a single product, with its falling apart at kT/h). They're forward rates, in the limit of high pressure, with any complex in a steady state. An error of 10 kJ/mol changes one eightfold at 300 °C. The shared entropies' error can be tenfold too, and isn't in the spread."}, "known_errors": ["Against measurements on small molecules, ωB97M-V missed three of our five marks. Its reaction enthalpies are off by 7 kJ/mol on average (8%) in 27 cases with no transition metal, which passed, and by 20 (24%) in 14 with one, which missed. Its 16 rates of abstraction are off threefold on average, which passed. Its 12 other rates are off twentyfold, and their changes between like cases by 106%, which missed. The worst are its only two of transition metals: Ti(NMe2)4 with NH3 is ten million times too slow, for no known reason, and Fe(CO)4 with H2, which changes spin, 20,000 times too fast. Its 20 activation energies are off by 7 kJ/mol (42%), which missed. In that order CCSD(T), which lacks that Ti case, is off by 6%, 16%, elevenfold, eightfold and 21%. Four more cases have no calculated rate. Nearly all the rates are of silanes and germanes, and none is of Mo, W, Ru, Rh or Ir, nor of an exchange between centres, a silylation, an addition to an oxo or a transfer of O.", "In 47 random cases with a rate, most of them small, a separate search from other random starts gave one over ten times higher in 1 (2%), by 300,000 times, and over ten times lower in 2.", "DFT refines only the potential's lowest saddle for a stage, unless that fails. ", "No site's model was checked against a measurement on a surface. So a small difference between two sites may be chance."], "molecules": {"Hf(N(CH3)2)3Cp": {"spin": "singlet", "reacting_bonds": ["Hf–N 2.05 Å, order 1.04"], "charges_e": ["Hf +0.63"], "dipole_D": 0.23, "symmetry_number": 1}, "Si(NH2)4": {"spin": "singlet", "reacting_bonds": ["H–N 1.01 Å, order 0.95"], "dipole_D": 0.01, "symmetry_number": 4}, "Hf(NHSi(NH2)3)(N(CH3)2)2Cp": {"spin": "singlet", "reacting_bonds": ["Hf–N 2.14 Å, order 0.87"], "charges_e": ["Hf +0.61"], "dipole_D": 2.24, "symmetry_number": 1}, "HN(CH3)2": {"spin": "singlet", "reacting_bonds": ["H–N 1.01 Å, order 0.98"], "dipole_D": 1.07, "symmetry_number": 1}}, "reaction_enthalpy_at_298_K_kJ_mol": {"ωB97M-V": -24.4, "PW6B95-D3(BJ)": -26.7, "PBE0-D3(BJ)": -19.9, "r²SCAN-D4": -17.8, "range": "8.9 kJ/mol, 40% of their mean size", "signs": "agree"}, "of_which_zero_point_kJ_mol": 7.1, "reaction_entropy_at_298_K_J_mol_K": -25.1, "ωB97M-V_reaction_free_energy_at_1_bar_kJ_mol": {"100 °C": -15.2, "200 °C": -12.7, "300 °C": -10.2, "400 °C": -7.7}, "paths": [{"whole_spin": "singlet", "tries": 224, "path": "The lowest found. A lower one may exist.", "stages": [{"saddle_between": "the reactants' complex and the products' complex, by descents on the potential, whose saddle is like this one", "imaginary_mode_cm-1": "1084i", "enthalpy_over_the_free_reactants_at_298_K_kJ_mol": {"ωB97M-V": -4.2, "PW6B95-D3(BJ)": -7.9, "PBE0-D3(BJ)": -0.1, "r²SCAN-D4": 0.4, "range": "8.3 kJ/mol, of values near zero", "signs": "too near zero to tell"}, "of_which_zero_point_kJ_mol": 2.0, "entropy_at_298_K_J_mol_K": -229.3, "parting": ["Hf–N 2.35 Å, order 0.56", "H–N 1.21 Å, order 0.49"], "forming": ["Hf–N 2.40 Å, order 0.54", "H–N 1.38 Å, order 0.33"], "other_bonds_between_the_two": ["Hf–N 2.42 Å, order 0.50", "Hf–Si 3.11 Å, order 0.15", "Hf–H 2.33 Å, order 0.12"], "charge_on_the_first_reactants_atoms_e": -0.14, "structure_Å": "Hf 0.00 0.00 0.00; C 0.31 1.10 -2.87; H 0.07 0.04 -3.02; H 1.30 1.27 -3.36; H -0.43 1.70 -3.44; N 0.35 1.45 -1.47; C 0.92 2.77 -1.31; H 0.38 3.53 -1.92; H 0.89 3.11 -0.27; H 1.98 2.81 -1.64; C -1.51 2.77 0.89; H -2.58 2.59 1.11; H -1.40 2.82 -0.20; H -1.26 3.76 1.32; N -0.67 1.71 1.45; C -1.03 1.51 2.84; H -1.99 0.95 2.96; H -0.25 0.95 3.39; H -1.15 2.47 3.38; C 2.71 -0.63 -1.41; H 2.70 -0.87 -2.49; H 3.70 -0.99 -1.02; H 2.70 0.46 -1.31; N 1.60 -1.24 -0.71; C 1.67 -2.67 -0.85; H 1.55 -3.01 -1.90; H 0.90 -3.19 -0.25; H 2.66 -3.08 -0.51; C -1.40 -1.66 -1.34; H -0.89 -2.18 -2.16; C -2.08 -0.43 -1.42; H -2.20 0.18 -2.31; C -2.57 -0.12 -0.13; H -3.13 0.78 0.14; C -2.20 -1.15 0.75; H -2.42 -1.20 1.81; C -1.47 -2.11 0.00; H -1.06 -3.04 0.39; N 0.65 -1.07 2.07; H 0.81 -2.05 1.86; H 0.02 -1.01 2.85; Si 2.17 -0.14 2.23; N 3.44 -1.22 1.86; H 4.37 -1.01 2.20; H 3.46 -1.66 0.96; N 1.75 1.14 1.19; H 0.71 1.72 1.41; H 2.46 1.66 0.71; N 2.45 0.41 3.82; H 2.23 1.35 4.10; H 2.78 -0.17 4.57"}], "lowest_complexes_found": [{"what": "the reactants' complex", "enthalpy_over_the_free_reactants_at_298_K_kJ_mol": {"ωB97M-V": -45.6, "PW6B95-D3(BJ)": -56.9, "PBE0-D3(BJ)": -34.7, "r²SCAN-D4": -29.4, "range": "27.5 kJ/mol, 66% of their mean size", "signs": "agree"}, "entropy_at_298_K_J_mol_K": -254.8, "parting": ["Hf–N 2.40 Å, order 0.43", "H–N 1.01 Å, order 0.91"], "forming": ["Hf–N 2.40 Å, order 0.44", "H–N 2.66 Å, order 0.00"], "other_bonds_between_the_two": ["Hf–N 2.41 Å, order 0.46", "N–Si 1.98 Å, order 0.72"], "charge_on_the_first_reactants_atoms_e": -0.06}, {"what": "the products' complex", "enthalpy_over_the_free_reactants_at_298_K_kJ_mol": {"ωB97M-V": -63.6, "PW6B95-D3(BJ)": -60.2, "PBE0-D3(BJ)": -54.6, "r²SCAN-D4": -53.2, "range": "10.4 kJ/mol, 18% of their mean size", "signs": "agree"}, "entropy_at_298_K_J_mol_K": -212.4, "parting": ["Hf–N 2.51 Å, order 0.32", "H–N 2.70 Å, order 0.00"], "forming": ["Hf–N 2.12 Å, order 0.98", "H–N 1.02 Å, order 0.91"], "charge_on_the_first_reactants_atoms_e": 0.13}]}], "rates": {"°C": [100, 200, 300, 400], "log10_rate_constant_cm3_per_molecule_and_s": {"ωB97M-V": [-17.7, -17.6, -17.5, -17.3], "PW6B95-D3(BJ)": [-17.2, -17.2, -17.1, -17.1], "PBE0-D3(BJ)": [-18.1, -17.9, -17.7, -17.6], "r²SCAN-D4": [-18.1, -17.9, -17.8, -17.6], "range": [0.9, 0.7, 0.7, 0.5]}, "ωB97M-V_log10_chance_per_collision": [-8.1, -8.0, -8.0, -7.9], "ωB97M-V_limited_at_300_°C_by": "a saddle", "ωB97M-V_tunnelling_factor_at_the_highest_saddle": [1.1, 1.0, 1.0, 1.0]}, "doubts": ["Some of these results are doubtful; see the notes after them."], "notes_on_the_results": {"doubts": ["In the product the new group has bent back and binds the metal again (Hf–N 2.48 Å, order 0.33), which lowers its enthalpy and entropy. A surface may not allow that, unless it's by a neighbouring group of the site itself.", "The highest saddle is also held by another of the model's groups (Hf–N 2.42 Å, order 0.50). Unless that is a neighbouring group of the site itself, a surface may not offer it, so the saddle may lie too low.", "Its highest saddle lies below the free reactants in electronic energy, where transition-state theory overstates the rate. No barrier was sought on the way into the complex before it."]}, "run_times": ["search over shapes, conformers and spins, with the learned potential OrbMol-v2, 2 runs (38 to 41 atoms): 230 to 290 s each on 16 vCPUs (AMD EPYC, Intel Xeon).", "ωB97X-D3(BJ) relaxations and vibrations, and single points in four functionals, in PySCF (38 atoms): 7,710 s on 16 vCPUs (AMD EPYC).", "search over shapes, conformers and spins, with the learned potential OrbMol-v2, 2 runs (10 to 13 atoms): 25 to 44 s each on 4 vCPUs (AMD EPYC).", "ωB97X-D3(BJ) relaxations and vibrations, and single points in four functionals, in PySCF (13 atoms): 249 s on 8 vCPUs (AMD EPYC).", "ωB97X-D3(BJ) relaxations and vibrations, and single points in four functionals, in PySCF (41 atoms): 9,671 s on 32 vCPUs (AMD EPYC).", "ωB97X-D3(BJ) relaxations and vibrations, and single points in four functionals, in PySCF (10 atoms): 95 s on 4 vCPUs (AMD EPYC).", "search for a reaction's path, with the learned potential OrbMol-v2 (51 atoms): 2,169 s on 16 vCPUs (Intel Xeon).", "ωB97X-D3(BJ) saddle search and vibrations, and single points in four functionals, in PySCF (51 atoms): 17,773 s on 32 vCPUs (Intel Xeon).", "ωB97X-D3(BJ) relaxation of a complex, its vibrations, and single points in four functionals, in PySCF, 2 runs (51 atoms): 17,587 to 18,621 s each on 32 vCPUs (AMD EPYC).", "search for a reaction's path, with the learned potential OrbMol-v2 (51 atoms): 1,743 s on 32 vCPUs (Intel Xeon)."]}